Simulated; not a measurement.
{"subject": "A substitution in water: the Si–O bond of SiH(SiH₃)₂–OH, attacked in water by water, helped by H₃PO₄, with 3 further water molecules", "context": "The cluster is a free molecule that stands for one site of silicon, with no lattice to hold it. The etchant is met in hot phosphoric acid. Clusters and etchants are crossed systematically, so this needn't be a workable etch, and one step's rate isn't a film's etch rate.", "cluster_smiles": "[SiH3][SiH:1]([SiH3])[OH:2]", "etchant_smiles": "[OH2:3].OP(O)(O)=O", "numbered_atoms": "1 is the centre, 2 leaves it, and 3 or an atom like it attacks. Protons on N, O, S and halogens are free to move, so the names are of the starting forms.", "total_charge": 0, "method": {"search": "A learned potential (OrbMol-v2), with a correction for the solvent that we fitted to DFT, searched at random for the complexes, intermediates and saddles, with protons passing directly or by way of the other molecules. It kept only paths on which the named etchant breaks the named bond, though a water may bind the centre too, and which leave the cluster's other bonds whole. So an attack by another of the molecules, on another bond or on a capping group may be faster. Most of that search ran on a quicker network that we taught to copy the potential, which then refined the lowest. All structures are closed shells, so no path by way of radicals, or of the solid's own electrons and holes, was searched.", "structures_and_vibrations": "B3LYP-D4 in PySCF, in a C-PCM continuum of water with SMD's radii (but at least 2 Å for metals), then converged the lowest candidates, followed each saddle downhill to both its ends by relaxations in short steps, and gave the vibrations, by differences of its forces. Its basis is def2-SVP on H to F, and def2-TZVP on heavier atoms without the main groups' f functions, with diffuse functions on N, chalcogens and halogens. Every structure, vibration and energy here is from DFT or beyond. ", "energies": "Final energies are single points by PySCF, in the def2-TZVPD basis with density fitting, in SMD's continuum of water at 25 °C, with SMD18's radii for Br and I and at least 2 Å for each metal. Elements past Kr have def2's scalar-relativistic core potentials, and there is no other relativity, no spin–orbit coupling and no counterpoise correction. The second continuum is C-PCM, with 1.2 times the van der Waals radii (1.32 Å for H, and at least 2.4 Å for metals) and no surface tensions. The values in a vacuum are on the same structures. There most ions with two or more negative charges don't bind their last electrons, which only the basis holds in.", "charges_and_bond_orders": "Charges, Wiberg's bond orders (both in intrinsic atomic orbitals) and frontier levels are ωB97M-V's in SMD. Atoms are numbered by their lines in that point's own structure, and angles are in degrees.", "free_energies": "A free energy adds to each method's energy the zero-point and thermal terms of a rigid rotor and harmonic oscillator, with Grimme's free-rotor entropy for soft modes, at 1 mol/L. Each state is the lowest arrangement that was found for it, with no symmetry number or entropy of conformers, so values are for one bond. Changes of conformer and of hydrogen bonds, the moves of protons away from an intermediate's centre or within the reactants' and products' complexes, and a metal's uptake of water are all taken to be fast.", "barriers_and_rates": "The barrier is the largest rise in free energy along the path, from the separate reactants, their complex, or any intermediate that is reached before that rise's top. B3LYP-D4, with estimated thermal terms, judges which minima off the path are so reached. But where such a minimum seemed deep enough to raise the barrier, and its way in lay within about 30 kJ/mol of that top, ωB97M-V at 25 °C settles it for all methods. Every method's barrier is along the path that is lowest by ωB97M-V, which needn't be its own lowest. Rates are Eyring's, with no tunnelling or recrossing. The continuum is that of pure water at 25 °C at every temperature, which is a rough stand-in for a hot or concentrated bath, and its own entropy is counted in the energy. Bringing molecules together costs a gas's entropy here, so a barrier from the separate reactants probably grows too fast with temperature, by roughly 15 kJ/mol in 100 K, and these rates give no reliable activation energy."}, "known_errors": "These calculations missed their check against measurements, in every method. On 31 measured rates of molecules in water, ωB97M-V's barriers are 13 kJ/mol (17%) off on average, which is over a hundredfold in rate. It orders 49 of 53 clearly different pairs of molecules' rates rightly, but its differences are about as far off as the measured ones are large. Against 19 etch rates of Si, Ge and their compounds, each taken as one site's barrier, it's 27 kJ/mol (30%) off, and orders only 16 of 21 clear pairs rightly, so it doesn't predict selectivities. Its 22 activation energies are 30 kJ/mol (51%) too low on average. No molecule tested an oxidation, fluoride's attack on Si, or any bond of Si or Ge but Si–O, and nothing tested HfO₂, ZrO₂, a low-k film or any III–V compound but AlN. For Si–O bonds, ωB97M-V's barriers are 13 kJ/mol (19%) too high on average for four methylsiloxanes with H₃O⁺ and OH⁻, but 30 (30%) too low against six etch rates of silica. Water's own path also runs in such a bath, so a barrier above water's doesn't mean that this etchant slows the step. In our own tests, three new searches in place of the one, with an earlier and less thorough way of following them up, moved 102 barriers by 4 kJ/mol (6%) on average, 13 of them by over 10, and by at most 26. Converging and vibrating the structures again in a triple-zeta basis on every atom moved 21 smaller cases' barriers by 1.2 kJ/mol (1.4%) on average, and by at most 4. The forces leave out the grid's response. Adding it, on a finer grid, moved 34 structures' free energies by 0.3 kJ/mol on average (0.4% of a typical barrier), and by at most 3.", "separate_reactants": {"about": "The zero of every level is the cluster alone at 1 mol/L, and the etchant together with its waters at 1 mol/L, each in the continuum.", "cluster": {"centre": "Si2", "centre's_charge": 0.7, "centre's_neighbours": [{"atoms": "Si2–O1", "group": "OH, which leaves", "length_ang": 1.676, "bond_order": 0.74, "charge": -0.91, "hydrogen_bonds_accepted": 0}, {"atoms": "Si2–Si3", "group": "SiH₃", "length_ang": 2.355, "bond_order": 0.96, "charge": 0.35, "angle_from_the_leaving_atom": 112}, {"atoms": "Si2–Si4", "group": "SiH₃", "length_ang": 2.355, "bond_order": 0.96, "charge": 0.35, "angle_from_the_leaving_atom": 112}, {"atoms": "Si2–H6", "group": "H", "length_ang": 1.486, "bond_order": 0.93, "charge": -0.14, "angle_from_the_leaving_atom": 104}], "highest_filled_eV": -9.28, "lowest_empty_eV": 0.769}, "etchant_with_its_waters": {"molecules": "H₃PO₄ + 4 H₂O", "highest_filled_eV": -11.133}}, "mechanism": "associative: the centre takes a new group, and the bond breaks afterwards", "lowest_path_found": [{"point": "the reactants' complex", "molecules": "H₃PO₄ + Si₃H₈O + 4 H₂O", "free_energy_at_25_C_kJ_per_mol": {"ωB97M-V": 13.0, "PBE0-D3(BJ)": 5.1, "r²SCAN-D4": 5.8, "LC-ωPBE-D3(BJ)": 10.7, "ωB97M-V in C-PCM": 14.8}, "energy_without_thermal_terms_by_ωB97M-V_kJ_per_mol": -47.2, "centre": "Si2", "centre's_charge": 0.69, "centre's_neighbours": [{"atoms": "Si2–O4", "group": "OH, which leaves", "length_ang": 1.67, "bond_order": 0.74, "charge": -0.89, "hydrogen_bonds_accepted": 1}, {"atoms": "Si2–Si1", "group": "SiH₃", "length_ang": 2.354, "bond_order": 0.96, "charge": 0.35, "angle_from_the_leaving_atom": 112}, {"atoms": "Si2–Si3", "group": "SiH₃", "length_ang": 2.359, "bond_order": 0.96, "charge": 0.34, "angle_from_the_leaving_atom": 112}, {"atoms": "Si2–H17", "group": "H", "length_ang": 1.488, "bond_order": 0.93, "charge": -0.14, "angle_from_the_leaving_atom": 105}]}, {"point": "saddle 1", "what": "Between the two ends of its descents, Si2–O11 forms and H25 moves from O13 to O4.", "unstable_mode_per_cm": "366i", "that_mode_mostly_changes": ["O13–H25", "O4–H25"], "free_energy_at_25_C_kJ_per_mol": {"ωB97M-V": 60.6, "PBE0-D3(BJ)": 63.2, "r²SCAN-D4": 61.8, "LC-ωPBE-D3(BJ)": 57.6, "ωB97M-V in C-PCM": 67.0}, "energy_without_thermal_terms_by_ωB97M-V_kJ_per_mol": 9.0, "centre": "Si2", "centre's_charge": 0.61, "centre's_neighbours": [{"atoms": "Si2–O4", "group": "OH₂, which leaves", "length_ang": 1.776, "bond_order": 0.56, "charge": -0.76, "hydrogen_bonds_accepted": 0}, {"atoms": "Si2–Si1", "group": "SiH₃", "length_ang": 2.351, "bond_order": 0.97, "charge": 0.37, "angle_from_the_leaving_atom": 102}, {"atoms": "Si2–Si3", "group": "SiH₃", "length_ang": 2.343, "bond_order": 0.98, "charge": 0.4, "angle_from_the_leaving_atom": 105}, {"atoms": "Si2–O11", "group": "OH₂", "length_ang": 2.522, "bond_order": 0.14, "charge": -0.77, "hydrogen_bonds_accepted": 0, "angle_from_the_leaving_atom": 168}, {"atoms": "Si2–H17", "group": "H", "length_ang": 1.468, "bond_order": 0.94, "charge": -0.12, "angle_from_the_leaving_atom": 96}], "other_changing_bonds": [{"atoms": "O4–H25", "length_ang": 1.139, "bond_order": 0.49}, {"atoms": "O13–H25", "length_ang": 1.296, "bond_order": 0.34}], "other_imaginary_modes_counted_as_real_per_cm": ["26i"]}, {"point": "intermediate 1", "what": "an adduct", "molecules": "Si₃H₁₁O₂⁺ + H₂PO₄⁻ + 3 H₂O", "free_energy_at_25_C_kJ_per_mol": {"ωB97M-V": 60.4, "PBE0-D3(BJ)": 60.7, "r²SCAN-D4": 62.1, "LC-ωPBE-D3(BJ)": 57.1, "ωB97M-V in C-PCM": 62.4}, "energy_without_thermal_terms_by_ωB97M-V_kJ_per_mol": 0.4, "centre": "Si2", "centre's_charge": 0.6, "centre's_neighbours": [{"atoms": "Si2–O4", "group": "OH₂, which leaves", "length_ang": 2.074, "bond_order": 0.32, "charge": -0.72, "hydrogen_bonds_accepted": 0}, {"atoms": "Si2–Si1", "group": "SiH₃", "length_ang": 2.348, "bond_order": 0.98, "charge": 0.38, "angle_from_the_leaving_atom": 89}, {"atoms": "Si2–Si3", "group": "SiH₃", "length_ang": 2.345, "bond_order": 0.98, "charge": 0.4, "angle_from_the_leaving_atom": 88}, {"atoms": "Si2–O11", "group": "OH₂", "length_ang": 1.918, "bond_order": 0.42, "charge": -0.72, "hydrogen_bonds_accepted": 0, "angle_from_the_leaving_atom": 171}, {"atoms": "Si2–H17", "group": "H", "length_ang": 1.473, "bond_order": 0.93, "charge": -0.13, "angle_from_the_leaving_atom": 84}]}, {"point": "saddle 2", "what": "Between the two ends of its descents, Si2–O4 breaks and H28 moves from O11 to O10.", "unstable_mode_per_cm": "91i", "that_mode_mostly_changes": ["O10–H28", "Si2–O4", "O11–H28"], "free_energy_at_25_C_kJ_per_mol": {"ωB97M-V": 58.3, "PBE0-D3(BJ)": 63.7, "r²SCAN-D4": 63.6, "LC-ωPBE-D3(BJ)": 56.4, "ωB97M-V in C-PCM": 58.3}, "energy_without_thermal_terms_by_ωB97M-V_kJ_per_mol": -6.5, "note": "By ωB97M-V, with the thermal terms, it lies under a neighbouring minimum, and so is no barrier from that side.", "centre": "Si2", "centre's_charge": 0.61, "centre's_neighbours": [{"atoms": "Si2–O4", "group": "OH₂, which leaves", "length_ang": 2.298, "bond_order": 0.21, "charge": -0.74, "hydrogen_bonds_accepted": 0}, {"atoms": "Si2–Si1", "group": "SiH₃", "length_ang": 2.34, "bond_order": 0.98, "charge": 0.4, "angle_from_the_leaving_atom": 84}, {"atoms": "Si2–Si3", "group": "SiH₃", "length_ang": 2.34, "bond_order": 0.98, "charge": 0.4, "angle_from_the_leaving_atom": 81}, {"atoms": "Si2–O11", "group": "OH₂", "length_ang": 1.853, "bond_order": 0.48, "charge": -0.73, "hydrogen_bonds_accepted": 0, "angle_from_the_leaving_atom": 175}, {"atoms": "Si2–H17", "group": "H", "length_ang": 1.48, "bond_order": 0.93, "charge": -0.13, "angle_from_the_leaving_atom": 82}], "other_changing_bonds": [{"atoms": "O10–H28", "length_ang": 1.351, "bond_order": 0.29}, {"atoms": "O11–H28", "length_ang": 1.098, "bond_order": 0.53}]}, {"point": "the products' complex", "molecules": "H₃PO₄ + Si₃H₈O + 4 H₂O", "free_energy_at_25_C_kJ_per_mol": {"ωB97M-V": 20.9, "PBE0-D3(BJ)": 14.2, "LC-ωPBE-D3(BJ)": 18.1}, "energy_without_thermal_terms_by_ωB97M-V_kJ_per_mol": -40.1, "centre": "Si2", "centre's_charge": 0.67, "centre's_neighbours": [{"atoms": "Si2–O4", "group": "OH₂, which leaves", "length_ang": 5.424, "bond_order": 0, "charge": -0.75, "hydrogen_bonds_accepted": 1}, {"atoms": "Si2–Si1", "group": "SiH₃", "length_ang": 2.352, "bond_order": 0.98, "charge": 0.36}, {"atoms": "Si2–Si3", "group": "SiH₃", "length_ang": 2.353, "bond_order": 0.97, "charge": 0.35}, {"atoms": "Si2–O5", "group": "OH", "length_ang": 1.681, "bond_order": 0.72, "charge": -0.87, "hydrogen_bonds_accepted": 1}, {"atoms": "Si2–H17", "group": "H", "length_ang": 1.49, "bond_order": 0.91, "charge": -0.15}]}], "barrier": {"at_25_C_kJ_per_mol": {"ωB97M-V": 60.6, "PBE0-D3(BJ)": 63.7, "r²SCAN-D4": 63.6, "LC-ωPBE-D3(BJ)": 57.6, "ωB97M-V in C-PCM": 67.0}, "range_over_the_methods_kJ_per_mol": 9.4, "that_range_as_percent_of_ωB97M-V's_barrier": 16, "by_ωB97M-V_it_runs": "from the separate reactants to saddle 1", "its_parts_by_ωB97M-V_kJ_per_mol": {"energy_in_a_vacuum": 24.5, "the_continuum": -15.5, "zero_point_energy": 0.8, "thermal_enthalpy": 2.1, "minus_T_times_entropy": 48.7}, "the_same_rise_by_the_structures'_B3LYP-D4_kJ_per_mol": 59.1}, "rates": [{"celsius": 25, "barrier_by_ωB97M-V_kJ_per_mol": 60.6, "log10_of_the_rate_per_second_with_1_mol_per_L_of_etchant": {"ωB97M-V": 2.2, "PBE0-D3(BJ)": 1.6, "r²SCAN-D4": 1.7, "LC-ωPBE-D3(BJ)": 2.7, "ωB97M-V in C-PCM": 1.0}, "log10_of_the_dilute_rate_constant_from_the_separate_reactants_by_ωB97M-V_L_per_mol_s": 2.2}, {"celsius": 80, "barrier_by_ωB97M-V_kJ_per_mol": 70.6, "log10_of_the_rate_per_second_with_1_mol_per_L_of_etchant": {"ωB97M-V": 2.4, "PBE0-D3(BJ)": 1.8, "r²SCAN-D4": 1.8, "LC-ωPBE-D3(BJ)": 2.9, "ωB97M-V in C-PCM": 1.5}}, {"celsius": 160, "barrier_by_ωB97M-V_kJ_per_mol": 85.9, "log10_of_the_rate_per_second_with_1_mol_per_L_of_etchant": {"ωB97M-V": 2.6, "PBE0-D3(BJ)": 1.9, "r²SCAN-D4": 2.0, "LC-ωPBE-D3(BJ)": 2.8, "ωB97M-V in C-PCM": 1.9}}], "starts_in_the_search": 10006, "series": ["Si–OH, with H or SiH₃ on the centre, in which what changes is the number of SiH₃ groups on the centre", "SiH(SiH₃)₂–OH with each etchant"], "structures_ang": {"the separate cluster": ["O -0.884 -1.201 -1.616", "Si -0.354 0.138 -0.758", "Si -1.498 0.364 1.288", "Si 1.972 0.069 -0.392", "H -0.777 -2.074 -1.207", "H -0.682 1.289 -1.640", "H -1.045 1.600 1.982", "H -2.969 0.446 1.080", "H -1.213 -0.800 2.169", "H 2.719 -0.046 -1.674", "H 2.406 1.311 0.303", "H 2.326 -1.096 0.463"], "the reactants' complex": ["Si -2.491 -2.003 -1.128", "Si -0.377 -1.692 -2.116", "Si 1.266 -2.878 -0.908", "O 0.009 -0.076 -2.283", "O -2.054 1.109 1.543", "O 1.342 2.763 1.620", "P 1.297 1.631 0.540", "O 2.540 1.968 -0.337", "O -0.005 1.576 -0.205", "O 1.630 0.256 1.225", "O -0.380 -0.884 2.386", "O 2.614 0.722 -2.583", "O -0.707 2.820 3.188", "H -2.445 -1.712 0.327", "H -3.519 -1.128 -1.754", "H -2.903 -3.423 -1.306", "H -0.407 -2.225 -3.504", "H 1.191 -4.320 -1.272", "H 2.631 -2.381 -1.229", "H 1.056 -2.766 0.559", "H 2.714 1.330 -3.333", "H -1.471 1.297 0.768", "H -1.126 -0.288 2.134", "H 0.538 2.811 2.253", "H 1.682 0.393 -2.633", "H -2.963 1.071 1.211", "H -0.578 -1.733 1.959", "H 0.844 -0.218 1.675", "H 2.600 1.481 -1.240", "H -0.069 0.523 -1.488", "H -1.101 3.705 3.247", "H -1.358 2.272 2.686"], "saddle 1": ["Si -2.083 -0.188 1.332", "Si -0.688 -1.024 -0.366", "Si -1.525 -2.913 -1.470", "O 0.713 -1.614 0.553", "O 3.600 1.523 -0.549", "O 1.211 2.357 -1.549", "P 0.039 2.801 -0.555", "O 0.272 4.384 -0.315", "O 0.227 2.182 0.801", "O -1.251 2.596 -1.291", "O -2.316 0.171 -1.877", "O 0.107 -3.349 2.405", "O 1.973 0.318 1.316", "H -2.747 1.095 1.002", "H -3.152 -1.197 1.581", "H -1.315 -0.038 2.596", "H 0.073 -0.095 -1.211", "H -3.010 -2.896 -1.450", "H -1.068 -2.948 -2.885", "H -1.060 -4.157 -0.799", "H 4.197 2.190 -0.174", "H 0.087 4.927 -1.099", "H 4.123 1.064 -1.226", "H 2.084 2.132 -1.133", "H 1.363 -0.758 0.931", "H 2.693 0.557 0.686", "H -3.268 0.187 -1.697", "H -1.991 1.094 -1.698", "H 0.627 -4.168 2.370", "H 0.239 -3.007 3.305", "H 1.302 1.062 1.179", "H 0.545 -2.287 1.287"], "intermediate 1": ["Si -1.954 -0.512 1.617", "Si -1.164 -1.436 -0.392", "Si -2.155 -3.391 -1.226", "O 0.122 -2.647 0.695", "O 3.475 2.130 -0.364", "O 1.271 1.885 -1.783", "P -0.054 2.439 -1.104", "O 0.039 4.043 -1.218", "O -0.107 2.137 0.361", "O -1.202 1.954 -1.961", "O -2.143 -0.312 -1.598", "O 1.968 1.223 1.719", "O 2.230 -1.467 1.625", "H -2.880 0.626 1.388", "H -2.700 -1.573 2.350", "H -0.832 -0.077 2.485", "H 0.082 -0.927 -0.988", "H -3.545 -3.117 -1.676", "H -1.380 -3.906 -2.387", "H -2.191 -4.446 -0.179", "H 3.087 1.859 0.505", "H 0.060 4.377 -2.131", "H 3.758 3.050 -0.244", "H 2.122 2.030 -1.261", "H 0.951 -2.191 1.071", "H 2.998 -1.624 1.054", "H -3.110 -0.256 -1.514", "H -1.765 0.666 -1.755", "H 1.147 1.563 1.259", "H 1.966 1.617 2.603", "H 2.127 -0.480 1.663", "H -0.222 -3.236 1.388"], "saddle 2": ["Si -2.093 -0.656 1.461", "Si -1.380 -1.663 -0.527", "Si 0.719 -1.448 -1.539", "O -0.177 -3.041 0.863", "O 2.944 2.337 -0.611", "O 0.684 2.551 -1.931", "P -0.602 2.162 -1.095", "O -1.119 3.532 -0.431", "O -0.292 1.235 0.035", "O -1.643 1.670 -2.086", "O -2.316 -0.664 -1.776", "O 1.879 0.850 1.475", "O 1.698 -1.788 2.312", "H -2.962 0.521 1.208", "H -2.924 -1.659 2.194", "H -0.980 -0.284 2.364", "H -2.084 -2.927 -0.837", "H 0.709 -0.397 -2.586", "H 1.786 -1.151 -0.558", "H 1.050 -2.740 -2.200", "H 3.593 1.825 -1.117", "H -1.351 4.229 -1.068", "H 2.714 1.772 0.166", "H 1.559 2.493 -1.425", "H 0.497 -2.600 1.456", "H 1.766 -0.842 2.030", "H -3.286 -0.735 -1.770", "H -2.044 0.389 -1.929", "H 1.024 1.005 0.982", "H 1.832 1.422 2.256", "H 1.485 -1.752 3.257", "H -0.688 -3.644 1.426"], "the products' complex": ["Si 1.333 2.771 -0.699", "Si -0.949 2.399 -0.266", "Si -1.370 2.319 2.047", "O -2.696 -2.511 -1.767", "O -1.401 0.955 -0.997", "O 0.550 -0.564 -1.819", "P 0.773 -1.937 -1.080", "O 0.242 -1.767 0.395", "O -0.165 -3.012 -1.720", "O 2.196 -2.347 -1.186", "O 3.950 -0.901 0.353", "O -2.451 -0.979 0.485", "O 1.814 -0.523 1.977", "H 1.689 4.140 -0.237", "H 2.175 1.790 0.032", "H 1.630 2.668 -2.153", "H -1.743 3.506 -0.870", "H -0.536 1.269 2.687", "H -1.026 3.634 2.651", "H -2.801 2.024 2.327", "H -2.818 -2.006 -0.929", "H -3.226 -3.317 -1.664", "H -1.935 0.317 -0.448", "H -0.247 -0.012 -1.535", "H -2.954 -0.881 1.308", "H -1.170 -2.820 -1.749", "H 4.215 -0.106 -0.135", "H 3.393 -1.417 -0.281", "H -1.566 -1.326 0.728", "H 1.583 0.416 2.051", "H 0.848 -1.234 1.038", "H 2.661 -0.550 1.457"]}, "run_times": ["search by a learned potential (OrbMol-v2) plus a model of solvation (32 atoms): 953 s on 32 vCPUs (Intel Xeon).", "convergence of saddles, with the descents to their ends, by B3LYP-D4 in C-PCM water, in PySCF, 3 runs (32 atoms): 1,283 to 1,508 s each on 16 vCPUs (AMD EPYC, Intel Xeon).", "relaxation of the lowest candidates by B3LYP-D4 in C-PCM water, in PySCF, 4 runs (32 atoms): 109 to 942 s each on 16 vCPUs (AMD EPYC, Intel Xeon).", "vibrations by B3LYP-D4 in C-PCM water, in PySCF, 5 runs (32 atoms): 729 to 1,468 s each on 32 vCPUs (AMD EPYC, Intel Xeon).", "search by a learned potential (OrbMol-v2) plus a model of solvation, 2 runs (12 to 20 atoms): 17 to 636 s each on 16 vCPUs (AMD EPYC, Intel Xeon).", "relaxation of the lowest candidates by B3LYP-D4 in C-PCM water, in PySCF, 2 runs (3 to 12 atoms): 17 to 125 s each on 4 vCPUs (AMD EPYC).", "vibrations by B3LYP-D4 in C-PCM water, in PySCF, 2 runs (3 to 12 atoms): 7 to 205 s each on 4 vCPUs (AMD EPYC).", "relaxation of the lowest candidates by B3LYP-D4 in C-PCM water, in PySCF (20 atoms): 182 s on 8 vCPUs (AMD EPYC).", "vibrations by B3LYP-D4 in C-PCM water, in PySCF (20 atoms): 343 s on 16 vCPUs (AMD EPYC).", "search by a learned potential (OrbMol-v2) plus a model of solvation (3 atoms): 10 s on 4 vCPUs (AMD EPYC).", "def2-TZVPD single points in PySCF, in four functionals in SMD water, and in ωB97M-V also in C-PCM and a vacuum, 5 runs (32 atoms): 654 to 1,726 s each on 8 vCPUs (AMD EPYC, Intel Xeon).", "def2-TZVPD single points in PySCF, in four functionals in SMD water, and in ωB97M-V also in C-PCM and a vacuum, 3 runs (3 to 20 atoms): 18 to 464 s each on 4 vCPUs (AMD EPYC, Intel Xeon)."]}